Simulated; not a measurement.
{"material": "I4₁/amd BaCu₂O₂(001) on Fm-3m Na₂Se(111)", "family": "junctions of semiconductors and insulators", "design": {"substrate": "Na2Se", "film": "BaCu2O2", "fit": 1}, "method": "One abrupt interface between two stoichiometric slabs in vacuum, at 0 K, with the film strained to the substrate. Indices are on the axes of each space group's standard setting. Each crystal was relaxed beforehand in r²SCAN+rVV10 in VASP. The learned potential PET-MAD ranked its faces and endings, and with D3 chose the arrangement, and but for magnetic metals and some other magnets set the film's thinning and inner displacements and each slab's far face, which DFT holds as they are. r²SCAN+rVV10 in our DFT code (PAW, 480 eV, dipole correction) relaxed up to 6 Å on each side of the interface, and the same atoms of each slab alone, for up to three pairs of endings. The values are those of the pair with the highest work of separation less the cost of its two cuts, which is the potential's less what the bare slabs gain in DFT. Band edges are those of the unstrained bulk crystals in HSE06, plus any spin–orbit shift from r²SCAN in VASP, lined up by the atoms' potentials in each slab's middle, and followed to the interface along any field there.", "check_against_measurements": {"summary": "The valence offsets were compared with published measurements on 103 pairs, whatever face was measured, and the conduction offsets on 40, many of them derived from measured gaps. They were 0.91 and 0.93 eV off (root mean square). Half of the valence offsets were within 0.38 eV, but 19 missed by over 1 eV, and the worst by 3.9 eV. Sorted afterwards, those with a face that is said to be made neutral by a partly filled plane, or with a warning of a field, did no better than predicting no change, and those with a gap of over 6 eV were about 1.2 eV off. The work and the dipole are unchecked. About a fifth of the library was added after this comparison: most of its magnets, ordered alloys and semimetals, every crystal of over 24 atoms, and those with Pr, Nd or a noble gas.", "properties": {"valence offset": {"bar": "missed, with a mean error in a change of 0.92 eV, against a bar of 0.35 and 1.76 for predicting no change", "least_change_taken_as_resolved": "0.95 eV"}, "conduction offset": {"bar": "missed, with a mean error in a change of 0.70 eV, against a bar of 0.35 and 1.42 for predicting no change", "least_change_taken_as_resolved": "0.95 eV"}}}, "known_limit": "Our DFT code often warns that a k-mesh, which is shifted off Γ, lacks the crystal's symmetry. For 107 bulk crystals with that warning, the HSE06 gaps were within 0.1 eV of VASP's. Its effect on the slabs is untested.", "warnings": ["Nothing tests how far the two crystals would react in time, or whether this interface could be grown. Other faces, endings or oxygen contents can give very different values."], "caution": "Some of these results are doubtful; see the notes after them.", "substrate": {"formula": "Na2Se", "space_group": "Fm-3m", "lattice_lengths_A": [6.736, 6.736, 6.736], "face": "(111)", "cells_in_the_ending": 1, "outer_planes_before_relaxing": "Na, Se at 1.0 Å, Na at 1.9 Å", "on_the_relaxed_bare_face": "each element's outermost atom lies at a depth of 0.0 Å for Na and 0.8 Å for Se", "hse06_gap_eV": 2.95, "r2scan_rvv10_gap_without_spin_orbit_coupling_eV": 2.66, "spin_orbit_coupling_included": true, "bare_ionisation_energy_eV": 4.52, "bare_electron_affinity_eV": 1.58}, "film": {"formula": "BaCu2O2", "space_group": "I4_1/amd", "lattice_lengths_A": [5.693, 5.693, 10.027], "face": "(001)", "cells_in_the_ending": 1, "outer_planes_before_relaxing": "Cu, BaO₂ at 1.3 Å, Cu₂ at 2.5 Å (the cut goes through a plane of Cu₂, and leaves it partly filled, with Cu)", "on_the_relaxed_bare_face": "each element's outermost atom lies at a depth of 0.0 Å for O, 0.0 Å for Ba and 0.0 Å for Cu", "note": "The lattice lengths are the unstrained crystal's, and the bare levels the strained film's.", "hse06_gap_eV": 2.58, "r2scan_rvv10_gap_without_spin_orbit_coupling_eV": 1.58, "spin_orbit_coupling_included": true, "bare_ionisation_energy_eV": 4.26, "bare_electron_affinity_eV": 1.68}, "fit": "3 cells of BaCu₂O₂(001) on 5 of Na₂Se(111), with [110] along [1-21], in 98.2 Å² and 195 atoms; the film is strained by +2.5% and −1.4% in the plane and −0.2% along its normal", "values": {"valence_offset_eV": 0.91, "conduction_offset_eV": 0.54, "work_of_separation_J_per_m2": 1.04, "shortest_distance_across_A": 2.2, "interface_dipole_eV": 0.64, "alignment": "staggered (type II), with the lower conduction edge in Na₂Se and the higher valence edge in BaCu₂O₂"}, "standard_errors": {}, "definitions": {"valence_offset_eV": "The film's valence edge less the substrate's.", "conduction_offset_eV": "The film's conduction edge less the substrate's.", "work_of_separation_J_per_m2": "The energy to part the interface into two relaxed slabs, with the film still strained.", "shortest_distance_across_A": "The shortest distance between an atom of the substrate and one of the film.", "interface_dipole_eV": "How far joining raises the film's levels against the substrate's, from where a common vacuum level puts them."}, "search": ["the learned potential PET-MAD, with D3's dispersion, relaxed 32 placings, and has a work of separation of 1.14 J/m² for this one", "Na₂Se ends, before relaxing and in one cell of its face, in Na, Se at 1.0 Å, Na at 1.9 Å", "BaCu₂O₂ ends, before relaxing and in one cell of its face, in Cu, BaO₂ at 1.3 Å, Cu₂ at 2.5 Å (the cut goes through a plane of Cu₂, and leaves it partly filled, with Cu)"], "other_endings": [], "bonding": "shortest distance across 2.20 Å (Cu–Se, the film's atom first); contacts within 1.17 times their covalent radii and 0.7 Å of both atoms' shortest: Cu–Se 3.1 per nm² at 2.20–2.35 Å, O–Na 7.1 per nm² at 2.26–2.43 Å, Cu–Na 5.1 per nm² at 2.63–2.95 Å, Ba–Na 1.0 per nm² at 3.08 Å, Ba–Se 1.0 per nm² at 3.33 Å", "structure": {"cell_A": [[0.0, 8.249, 0.0], [-11.907, -4.125, 0.0], [0.0, 0.0, 50.4]], "symbols": "Na Se Na Na Se Na Na Se Na Na Se Na Na Se Na Na Se Na Na Se Na Na Se Na Na Se Na Na Se Na Na Se Na Na Se Na Na Se Na Na Se Na Na Se Na Na Se Na Na Se Na Na Se Na Na Se Na Na Se Na Na Se Na Na Se Na Na Se Na Na Se Na Na Se Na Cu O Ba O Cu Cu O Ba O Cu Cu O Ba O Cu Cu O Ba O Cu Cu O Ba O Cu Cu O Ba O Cu Cu O Ba O Cu Cu O Ba O Cu Cu O Ba O Cu Cu O Ba O Cu Cu O Ba O Cu Cu O Ba O Cu Cu O Ba O Cu Cu O Ba O Cu Cu O Ba O Cu Cu O Ba O Cu Cu O Ba O Cu Cu O Ba O Cu Cu O Ba O Cu Cu O Ba O Cu Cu O Ba O Cu Cu O Ba O Cu Cu O Ba O Cu Cu O Ba O Cu", "substrate_atoms": 75, "positions_from_the_learned_potential_A": [[-7.14, 1.38, 6.56], [-9.52, 2.75, 7.43], [-9.52, 0.01, 8.45], [-9.53, 2.75, 10.38], [-9.53, -0.0, 11.35], [-7.14, 1.37, 12.33], [-9.53, -0.0, 14.27], [-7.14, 1.37, 15.24], [-9.53, 2.75, 16.22], [-7.14, 1.37, 18.16], [-9.53, 2.75, 19.13], [-9.52, 0.04, 20.03], [-9.56, 2.9, 22.01], [-9.47, 0.09, 22.85], [-7.32, 1.54, 23.73], [-2.38, 1.38, 6.56], [-4.76, 2.75, 7.43], [-4.75, 0.01, 8.45], [-4.77, 2.75, 10.38], [-4.76, -0.0, 11.35], [-2.38, 1.37, 12.33], [-4.76, -0.0, 14.27], [-2.38, 1.37, 15.24], [-4.76, 2.75, 16.22], [-2.38, 1.37, 18.16], [-4.76, 2.75, 19.13], [-4.8, 0.03, 20.09], [-4.67, 2.86, 22.02], [-4.77, 0.05, 23.18], [-2.49, 1.58, 24.18], [-4.76, 5.5, 6.56], [-7.14, -1.37, 7.43], [-7.13, 4.13, 8.45], [-7.15, -1.38, 10.38], [-7.14, 4.12, 11.35], [-4.76, 5.5, 12.33], [-7.14, 4.12, 14.27], [-4.76, 5.5, 15.24], [-7.14, -1.37, 16.22], [-4.76, 5.5, 18.16], [-7.14, -1.37, 19.13], [-7.12, 4.12, 20.08], [-7.21, -1.42, 22.04], [-6.97, 4.17, 23.0], [-5.46, 5.99, 24.77], [-9.52, -2.75, 6.56], [-11.9, -1.37, 7.43], [-11.9, -4.12, 8.45], [-0.01, 2.75, 10.38], [0.0, 0.0, 11.35], [-9.53, -2.75, 12.33], [0.0, 0.0, 14.27], [-9.53, -2.75, 15.24], [0.0, 2.75, 16.22], [-9.53, -2.75, 18.16], [-0.0, 2.75, 19.13], [-0.06, 8.23, 20.03], [-11.6, -1.58, 22.05], [-0.29, 8.05, 23.01], [-8.72, 4.48, 25.19], [-11.9, 1.38, 6.56], [-2.37, 6.88, 7.43], [-2.37, 4.13, 8.45], [-2.39, 6.87, 10.38], [-2.38, 4.12, 11.35], [-11.91, 1.37, 12.33], [-2.38, 4.12, 14.27], [0.0, 5.5, 15.24], [-2.38, 6.87, 16.22], [0.0, 5.5, 18.16], [-2.38, 6.87, 19.13], [-2.34, 4.11, 19.92], [-2.62, 6.68, 22.08], [-2.07, 3.94, 22.72], [-11.71, 1.15, 24.09], [-3.95, 6.2, 43.78], [-5.21, -0.76, 43.81], [-7.27, 5.48, 43.84], [-5.19, 3.34, 43.43], [-6.12, 2.37, 42.23], [-4.24, 4.35, 42.26], [-3.16, 5.37, 41.19], [-5.24, -0.75, 41.22], [-3.25, 1.31, 41.14], [-4.26, 2.36, 40.0], [-6.22, 4.39, 39.99], [-5.24, 3.38, 38.8], [-3.25, 5.44, 38.69], [-5.23, -0.75, 38.58], [-6.23, -1.78, 37.44], [-8.21, 4.41, 37.44], [-7.22, 5.44, 36.3], [-5.24, 3.38, 36.19], [-7.22, 1.32, 36.08], [-4.24, 6.47, 34.94], [-2.26, 4.41, 34.94], [-5.24, -0.75, 33.8], [-7.22, 5.44, 33.69], [-5.23, 3.38, 33.58], [-6.23, 2.35, 32.44], [-4.24, 4.41, 32.44], [-3.25, 5.44, 31.3], [-5.24, -0.75, 31.19], [-3.25, 1.32, 31.08], [-4.24, 2.33, 29.93], [-6.25, 4.41, 29.92], [-5.25, 3.35, 28.8], [-3.32, 5.38, 28.7], [-5.22, -0.63, 28.66], [-6.21, -1.74, 27.63], [-8.03, 4.53, 27.83], [-7.05, 5.38, 26.49], [-5.29, 3.29, 26.22], [-7.01, 1.29, 26.11], [-2.81, 4.7, 24.65], [-11.89, -2.04, 43.78], [-1.24, 3.37, 43.81], [-3.31, 1.36, 43.84], [-1.22, 7.47, 43.43], [-2.16, 6.49, 42.23], [-0.27, 0.22, 42.26], [-11.1, -2.88, 41.19], [-1.27, 3.37, 41.22], [-11.19, 1.31, 41.14], [-0.29, 6.49, 40.0], [-2.25, 0.27, 39.99], [-1.27, 7.5, 38.8], [-11.19, -2.81, 38.69], [-1.27, 3.38, 38.58], [-2.26, 2.35, 37.44], [-4.24, 0.29, 37.44], [-3.25, 1.32, 36.3], [-1.27, 7.5, 36.19], [-3.25, 5.44, 36.08], [-0.28, 2.35, 34.94], [-10.2, 4.41, 34.94], [-1.27, 3.38, 33.8], [-3.25, 1.32, 33.69], [-1.27, 7.5, 33.58], [-2.26, 6.47, 32.44], [-0.27, 0.29, 32.44], [-11.19, -2.81, 31.3], [-1.27, 3.38, 31.19], [-11.19, 1.32, 31.08], [-0.27, 6.46, 29.91], [-2.26, 0.29, 29.92], [-1.3, 7.48, 28.77], [-11.16, -2.77, 28.55], [-1.28, 3.42, 28.62], [-2.25, 2.33, 27.54], [-4.21, 0.37, 27.53], [-3.14, 1.29, 26.35], [-1.6, 7.28, 26.21], [-3.51, 5.44, 26.12], [-11.36, -3.19, 24.73], [-7.92, 2.08, 43.78], [-9.18, 3.37, 43.81], [-11.24, 1.36, 43.84], [-9.16, -0.78, 43.43], [-10.09, -1.76, 42.23], [-8.21, 0.22, 42.26], [-7.13, 1.24, 41.19], [-9.21, 3.37, 41.22], [-7.22, 5.44, 41.14], [-8.23, -1.76, 40.0], [-10.19, 0.27, 39.99], [-9.21, -0.75, 38.8], [-7.22, 1.32, 38.69], [-9.2, 3.38, 38.58], [-10.2, 2.35, 37.44], [-0.27, 4.41, 37.44], [-11.19, 1.32, 36.3], [-9.2, -0.75, 36.19], [-11.19, -2.81, 36.08], [-8.21, 2.35, 34.94], [-6.23, 0.29, 34.94], [-9.21, 3.38, 33.8], [-11.19, 1.32, 33.69], [-9.2, -0.75, 33.58], [-10.2, -1.78, 32.44], [-8.21, 0.29, 32.44], [-7.22, 1.32, 31.3], [-9.2, 3.38, 31.19], [-7.22, 5.44, 31.08], [-8.2, -1.79, 29.9], [-10.21, 0.29, 29.92], [-9.2, -0.73, 28.79], [-7.26, 1.3, 28.68], [-9.22, 3.39, 28.64], [-10.29, 2.38, 27.56], [-0.27, 4.5, 27.56], [-11.29, 1.42, 26.36], [-9.17, -0.44, 26.09], [-10.49, -2.56, 26.13], [-5.6, 0.37, 25.32]], "relaxed_positions_A": [[-7.14, 1.38, 6.56], [-9.52, 2.75, 7.43], [-9.52, 0.01, 8.45], [-9.53, 2.75, 10.38], [-9.53, 0.0, 11.35], [-7.14, 1.37, 12.33], [-9.53, 0.0, 14.27], [-7.14, 1.37, 15.24], [-9.53, 2.75, 16.22], [-7.14, 1.37, 18.16], [-9.53, 2.75, 19.13], [-9.52, 0.04, 20.06], [-9.58, 2.91, 22.05], [-9.47, 0.1, 22.87], [-7.32, 1.54, 23.81], [-2.38, 1.38, 6.56], [-4.76, 2.75, 7.43], [-4.75, 0.01, 8.45], [-4.77, 2.75, 10.38], [-4.76, 0.0, 11.35], [-2.38, 1.37, 12.33], [-4.76, 0.0, 14.27], [-2.38, 1.37, 15.24], [-4.76, 2.75, 16.22], [-2.38, 1.37, 18.16], [-4.76, 2.75, 19.13], [-4.8, 0.03, 20.14], [-4.69, 2.87, 22.06], [-4.8, 0.06, 23.21], [-2.48, 1.56, 24.2], [-4.76, 5.5, 6.56], [-7.14, -1.37, 7.43], [-7.13, 4.13, 8.45], [-7.15, -1.38, 10.38], [-7.14, 4.12, 11.35], [-4.76, 5.5, 12.33], [-7.14, 4.12, 14.27], [-4.76, 5.5, 15.24], [-7.14, -1.37, 16.22], [-4.76, 5.5, 18.16], [-7.14, -1.37, 19.13], [-7.13, 4.12, 20.11], [-7.22, -1.41, 22.08], [-7.02, 4.17, 23.02], [-5.46, 5.99, 24.79], [-9.52, -2.75, 6.56], [-11.9, -1.37, 7.43], [-11.9, -4.12, 8.45], [-0.01, 2.75, 10.38], [0.0, 0.0, 11.35], [-9.53, -2.75, 12.33], [0.0, 0.0, 14.27], [-9.53, -2.75, 15.24], [0.0, 2.75, 16.22], [-9.53, -2.75, 18.16], [0.0, 2.75, 19.13], [-0.06, 8.22, 20.05], [-11.6, -1.58, 22.08], [-0.29, 8.05, 22.99], [-8.72, 4.36, 25.28], [-11.9, 1.38, 6.56], [-2.37, 6.88, 7.43], [-2.37, 4.13, 8.45], [-2.39, 6.87, 10.38], [-2.38, 4.12, 11.35], [-11.91, 1.37, 12.33], [-2.38, 4.12, 14.27], [0.0, 5.5, 15.24], [-2.38, 6.87, 16.22], [0.0, 5.5, 18.16], [-2.38, 6.87, 19.13], [-2.34, 4.11, 19.95], [-2.64, 6.69, 22.12], [-2.08, 3.94, 22.74], [-11.71, 1.14, 24.14], [-3.95, 6.21, 43.8], [-5.21, -0.75, 43.83], [-7.27, 5.49, 43.86], [-5.18, 3.35, 43.45], [-6.12, 2.37, 42.25], [-4.24, 4.36, 42.29], [-3.16, 5.37, 41.21], [-5.23, -0.75, 41.24], [-3.24, 1.32, 41.16], [-4.26, 2.37, 40.02], [-6.21, 4.4, 40.01], [-5.23, 3.38, 38.82], [-3.25, 5.45, 38.71], [-5.23, -0.74, 38.6], [-6.22, -1.77, 37.46], [-8.21, 4.42, 37.46], [-7.22, 5.45, 36.32], [-5.23, 3.38, 36.21], [-7.22, 1.32, 36.1], [-4.24, 6.48, 34.96], [-2.26, 4.42, 34.96], [-5.23, -0.74, 33.82], [-7.22, 5.45, 33.71], [-5.23, 3.38, 33.6], [-6.22, 2.35, 32.46], [-4.24, 4.42, 32.46], [-3.25, 5.45, 31.32], [-5.23, -0.74, 31.21], [-3.25, 1.32, 31.1], [-4.24, 2.33, 29.96], [-6.25, 4.41, 29.96], [-5.24, 3.36, 28.84], [-3.3, 5.38, 28.74], [-5.17, -0.64, 28.67], [-6.18, -1.7, 27.6], [-8.01, 4.55, 27.87], [-7.08, 5.42, 26.5], [-5.28, 3.3, 26.27], [-7.03, 1.31, 26.12], [-2.81, 4.72, 24.67], [-11.89, -2.04, 43.8], [-1.24, 3.37, 43.83], [-3.3, 1.36, 43.86], [-1.21, 7.47, 43.45], [-2.15, 6.5, 42.25], [-0.27, 0.23, 42.29], [-11.1, -2.88, 41.21], [-1.27, 3.38, 41.24], [-11.18, 1.32, 41.16], [-0.29, 6.49, 40.02], [-2.24, 0.27, 40.01], [-1.26, 7.51, 38.82], [-11.19, -2.8, 38.71], [-1.26, 3.38, 38.6], [-2.25, 2.35, 37.46], [-4.24, 0.29, 37.46], [-3.25, 1.32, 36.32], [-1.26, 7.51, 36.21], [-3.25, 5.45, 36.1], [-0.27, 2.35, 34.96], [-10.19, 4.42, 34.96], [-1.26, 3.38, 33.82], [-3.25, 1.32, 33.71], [-1.26, 7.51, 33.6], [-2.25, 6.48, 32.46], [-0.27, 0.29, 32.46], [-11.18, -2.8, 31.32], [-1.26, 3.38, 31.21], [-11.18, 1.32, 31.1], [-0.27, 6.47, 29.94], [-2.26, 0.29, 29.95], [-1.29, 7.49, 28.8], [-11.16, -2.78, 28.6], [-1.26, 3.41, 28.62], [-2.22, 2.34, 27.53], [-4.18, 0.37, 27.53], [-3.14, 1.3, 26.36], [-1.56, 7.29, 26.26], [-3.51, 5.45, 26.14], [-11.33, -3.22, 24.72], [-7.92, 2.09, 43.8], [-9.18, 3.37, 43.83], [-11.24, 1.36, 43.86], [-9.15, -0.78, 43.45], [-10.09, -1.75, 42.25], [-8.21, 0.23, 42.29], [-7.13, 1.25, 41.21], [-9.2, 3.38, 41.24], [-7.21, 5.44, 41.16], [-8.23, -1.76, 40.02], [-10.18, 0.27, 40.01], [-9.2, -0.74, 38.82], [-7.22, 1.32, 38.71], [-9.2, 3.38, 38.6], [-10.19, 2.35, 37.46], [-0.27, 4.42, 37.46], [-11.18, 1.32, 36.32], [-9.2, -0.74, 36.21], [-11.18, -2.8, 36.1], [-8.21, 2.35, 34.96], [-6.22, 0.29, 34.96], [-9.2, 3.38, 33.82], [-11.19, 1.32, 33.71], [-9.2, -0.74, 33.6], [-10.19, -1.77, 32.46], [-8.21, 0.29, 32.46], [-7.22, 1.32, 31.32], [-9.2, 3.38, 31.21], [-7.22, 5.45, 31.1], [-8.2, -1.79, 29.93], [-10.2, 0.29, 29.96], [-9.2, -0.73, 28.81], [-7.26, 1.32, 28.71], [-9.2, 3.38, 28.65], [-10.26, 2.39, 27.54], [-0.26, 4.49, 27.55], [-11.27, 1.42, 26.37], [-9.13, -0.51, 26.13], [-10.49, -2.62, 26.16], [-5.6, 0.36, 25.4]], "largest_force_eV_per_A": 0.043}, "notes_on_the_results": {"warnings": ["BaCu₂O₂'s bare levels, and so the dipole, are those of its partly filled plane, and may be far from a real surface's. So may the line-up, where the crystals hardly bond.", "The joined cell has rearranged, moving an atom of Na in Na₂Se by 1.9 Å and an atom of Cu in BaCu₂O₂ by 1.3 Å, and another search could end elsewhere.", "The crystals have begun to react or mix, and the values include that. These atoms have lost at least half of their shortest bonds to their own crystal, and are bonded to the other: 1 Na of Na₂Se (from Se to O).", "Alone, the slab of BaCu₂O₂ has rearranged, moving an atom of Cu by 1.2 Å. Its bare levels are that slab's, and the work is measured against it."]}, "run_times": ["structure search with the learned potential PET-MAD and D3 (195 atoms): 671 s on 16 vCPUs (Intel Xeon).", "r²SCAN+rVV10 potentials and edges of a bulk crystal in our DFT code, 2 runs (3 to 10 atoms): 4 to 6 s each on 16 vCPUs (AMD EPYC).", "HSE06 band edges of a bulk crystal in our DFT code, 2 runs (3 to 10 atoms): 5 to 7 s each on 16 vCPUs (AMD EPYC).", "r²SCAN+rVV10 relaxation of a slab in our DFT code, 3 runs (75 to 195 atoms): 40 to 553 s each on 16 vCPUs (AMD EPYC, Intel Xeon).", "r²SCAN+rVV10 single point of a slab in our DFT code, 3 runs (75 to 195 atoms): 50 to 324 s each on 16 vCPUs (AMD EPYC, Intel Xeon)."]}